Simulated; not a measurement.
{"formula": "LaYPd4Ga2", "space_group": "Pmc2_1", "property": "orbital make-up of the electronic states", "method": {"name": "r²SCAN, with Löwdin's projections of the states", "program": "our DFT code", "known_error": "In our tests on 61 crystals, our DFT code and VASP agreed within 0.05 eV on a centre and 1 point on a share nine times in ten, but another choice of orbitals often changes a share by 10 to 60% of itself, and typically moves a centre by 0.1 eV, or by 0.3 for an early metal's d and 0.7 for a metal's p."}, "notes": ["Our DFT code projects the states on free atoms' orbitals, made orthogonal by Löwdin's method, and our own script averages over energy, so counts and shares are approximate.", "A shell's centre is the mean energy of the middle 80% of its filled states, over all its element's atoms, and its marks are the means around their 10% and 90% points. Its count includes its share of the bonds, so a formally empty shell has one too.", "Energies are from the Fermi level, and states are counted down to −12 eV, or −17 for La 5d, Y 4d, Ga 4s and Ga 4p. A shell may have gaps between its marks, so its centre is a mean and needn't be a level. Weight in a distant band can pull a mark far out, and the centre too.", "Densities of states are of both spins, and are converged to about 5%, except beside narrow peaks and in dips. Those at the Fermi level are averaged over about 0.1 eV, so beside a steep edge they take in its tail.", "The rest of the states lies in shells that aren't named, such as most elements' outer s, or in no orbital, as between the atoms. Most metals' empty p shells aren't projected on, so their neighbours' counts and shares take in part of that weight.", "The d shells of La and Y are wide enough to take in part of the neighbours' states, so their weight in the filled states and at the Fermi level can be too high.", "The f shell of La is empty in the free atom, so its count is mixed in from other states, and its weight in the filled states and at the Fermi level depends much on the projection."], "values": {"filled_shells": {"La 5d": {"electrons_per_atom": 2.1, "centre_eV": -2.58, "lower_mark_eV": -6.0, "upper_mark_eV": -0.3}, "La 4f": {"electrons_per_atom": 0.2, "centre_eV": -2.16, "lower_mark_eV": -4.3, "upper_mark_eV": -0.3}, "Y 4d": {"electrons_per_atom": 1.8, "centre_eV": -2.53, "lower_mark_eV": -5.7, "upper_mark_eV": -0.3}, "Pd 4d": {"electrons_per_atom": 9.3, "centre_eV": -3.27, "lower_mark_eV": -4.5, "upper_mark_eV": -2.0}, "Ga 4s": {"electrons_per_atom": 1.2, "centre_eV": -6.83, "lower_mark_eV": -8.1, "upper_mark_eV": -1.9}, "Ga 4p": {"electrons_per_atom": 2.2, "centre_eV": -2.79, "lower_mark_eV": -4.9, "upper_mark_eV": -0.4}}, "states_at_the_fermi_level_per_eV_per_atom": 0.41, "mean_states_per_eV_per_atom_in_ranges_from_the_fermi_level": {"−1.5 to 0 eV": 0.44, "−0.3 to 0 eV": 0.47, "0 to 0.3 eV": 0.51, "0 to 1.5 eV": 0.5}, "shares_at_the_fermi_level_percent": {"Ga 4p": 31, "Pd 4d": 19, "La 5d": 17, "Y 4d": 14, "Ga 4s": 3, "La 4f": 2, "the rest": 14}, "states_at_the_fermi_level_per_eV_per_atom_of_its_element": {"La 5d": 0.56, "La 4f": 0.069, "Y 4d": 0.47, "Pd 4d": 0.15, "Ga 4s": 0.046, "Ga 4p": 0.51}}, "structure": {"cell": {"a": 7.079, "b": 5.743, "c": 7.486}, "sites": [["La", "2a", 0, 0.101, 0], ["Y", "2b", 0.5, 0.4026, 0.0653], ["Pd", "4c", 0.201, 0.3475, 0.3571], ["Pd", "4c", 0.3059, 0.1737, 0.714], ["Ga", "2a", 0, 0.402, 0.6504], ["Ga", "2b", 0.5, 0.1011, 0.4106]], "relaxed_in": "r²SCAN", "starting_structure": "a guess, made by putting other elements into another crystal's structure, and relaxing or resizing it with learned potentials"}, "ground_state": {"method": "r²SCAN", "program": "our DFT code", "energy_above_hull_meV_per_atom": 5, "magnetic_order": "none"}, "notes_on_the_results": {"notes": ["Within 1.5 eV of the Fermi level the density of states, per eV and atom and averaged over about 0.1 eV, is highest (0.63) at +1.25 eV. Within 1.5 eV of the Fermi level it is lowest (0.31) at +0.55 eV."]}, "run_times": {"this_property": ["Our DFT code, r²SCAN single point with density of states (16 atoms, 150 k-points, 1,080-point k-mesh for the density of states): 2.3 min on 16 vCPUs (AMD EPYC)."]}}